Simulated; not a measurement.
{"formula": "Y8PtIn3", "space_group": "P6_3mc", "property": "orbital make-up of the electronic states", "method": {"name": "r²SCAN, with Löwdin's projections of the states", "program": "our DFT code", "known_error": "In our tests on 61 crystals, our DFT code and VASP agreed within 0.05 eV on a centre and 1 point on a share nine times in ten, but another choice of orbitals often changes a share by 10 to 60% of itself, and typically moves a centre by 0.1 eV, or by 0.3 for an early metal's d and 0.7 for a metal's p."}, "notes": ["Our DFT code projects the states on free atoms' orbitals, made orthogonal by Löwdin's method, and our own script averages over energy, so counts and shares are approximate.", "A shell's centre is the mean energy of the middle 80% of its filled states, over all its element's atoms, and its marks are the means around their 10% and 90% points. Its count includes its share of the bonds, so a formally empty shell has one too.", "Energies are from the Fermi level, and states are counted down to −12 eV, or −17 for Y 4d, In 5s and In 5p. A shell may have gaps between its marks, so its centre is a mean and needn't be a level. Weight in a distant band can pull a mark far out, and the centre too.", "Densities of states are of both spins, and are converged to about 5%, except beside narrow peaks and in dips. Those at the Fermi level are averaged over about 0.1 eV, so beside a steep edge they take in its tail.", "The rest of the states lies in shells that aren't named, such as most elements' outer s, or in no orbital, as between the atoms. Most metals' empty p shells aren't projected on, so their neighbours' counts and shares take in part of that weight.", "The d shell of Y is wide enough to take in part of the neighbours' states, so its weight in the filled states and at the Fermi level can be too high.", "These states are calculated without spin–orbit coupling, which would split In 5p and Pt 5d."], "caution": "The crystal's structure or ground state is in some doubt; see the notes after the results.", "structure": {"cell": {"a": 10.49, "c": 7.052}, "sites": [["Y", "2a", 0, 0, 0], ["Y", "2b", "1/3", "2/3", 0.1052], ["Y", "6c", 0.1741, 0.8259, 0.7722], ["Y", "6c", 0.4677, 0.5323, 0.4816], ["Pt", "2b", "1/3", "2/3", 0.7107], ["In", "6c", 0.1641, 0.8359, 0.2367]], "relaxed_in": "r²SCAN", "starting_structure": "a guess, made by putting other elements into another crystal's structure, and relaxing or resizing it with learned potentials"}, "values": {"filled_shells": {"Y 4d": {"electrons_per_atom": 2.0, "centre_eV": -1.8, "lower_mark_eV": -4.7, "upper_mark_eV": -0.5}, "Pt 5d": {"electrons_per_atom": 8.8, "centre_eV": -3.94, "lower_mark_eV": -4.1, "upper_mark_eV": -3.5}, "In 5s": {"electrons_per_atom": 1.2, "centre_eV": -5.97, "lower_mark_eV": -6.7, "upper_mark_eV": -4.3}, "In 5p": {"electrons_per_atom": 2.7, "centre_eV": -1.9, "lower_mark_eV": -3.3, "upper_mark_eV": -0.8}}, "states_at_the_fermi_level_per_eV_per_atom": 0.49, "mean_states_per_eV_per_atom_in_ranges_from_the_fermi_level": {"−1.5 to 0 eV": 0.71, "−0.3 to 0 eV": 0.29, "0 to 0.3 eV": 0.73, "0 to 1.5 eV": 1.13}, "shares_at_the_fermi_level_percent": {"Y 4d": 78, "In 5p": 9, "Pt 5d": 2, "the rest": 10}, "states_at_the_fermi_level_per_eV_per_atom_of_its_element": {"Y 4d": 0.58, "Pt 5d": 0.13, "In 5s": 0.008, "In 5p": 0.18}}, "ground_state": {"method": "r²SCAN", "program": "our DFT code", "energy_above_hull_meV_per_atom": 0, "magnetic_order": "antiferromagnetic", "kind_of_order_is_decided_in_this_method": false}, "notes_on_the_results": {"notes": ["Within 1.5 eV of the Fermi level the density of states, per eV and atom and averaged over about 0.1 eV, is highest (1.72) at +0.85 eV. It stays above half of that from +0.23 to +1.08 eV. Within 1.5 eV of the Fermi level it is lowest (0.16) at −0.25 eV.", "The remaining notes are on the crystal's structure and ground state.", "The magnetic order is undecided, since the lowest states are too close to rank with confidence. DFT often gives a metal weak moments that the real one lacks, so this one's may not be real."]}, "run_times": {"this_property": ["Our DFT code, r²SCAN single point with density of states (48 atoms, 60 k-points, 280-point k-mesh for the density of states, spin-polarised): 41 min on 16 vCPUs (AMD EPYC)."]}}